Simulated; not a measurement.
{"formula": "Tl2Ac2Ti3O10", "space_group": "I4/mmm", "property": "Bader charges", "method": {"name": "r²SCAN+rVV10, with Bader's analysis of the density", "program": "our DFT code", "known_error": "In our tests on over 100 crystals, our DFT code's and VASP's mean charges of an element differed by 0.01 e in the median, and by about 0.3 e at most, in perchlorates, where our DFT code's match a calculation with all the electrons."}, "notes": ["Sites are numbered by element in the order of the structure's list, and are given only where an element's atoms differ by 0.05 e or more.", "A Bader charge is not an oxidation state: in a salt it's usually smaller, and in an alloy it also counts how the atoms share the space.", "Our own script averages the atoms' charges, and gives any maximum of the density on a bond between two like atoms of a non-metal or metalloid to those atoms.", "The values leave out spin–orbit coupling.", "The remaining notes are on the crystal's structure and ground state.", "The gap in r²SCAN+rVV10 is typically 20 to 30% too narrow, by our tests."], "structure": {"cell": {"a": 3.897, "c": 31.26}, "sites": [["Tl", "4e", 0, 0, 0.2906], ["Ac", "4e", 0, 0, 0.4308], ["Ti", "2a", 0, 0, 0], ["Ti", "4e", 0, 0, 0.1373], ["O", "4c", 0, 0.5, 0], ["O", "4e", 0, 0, 0.0617], ["O", "4e", 0, 0, 0.193], ["O", "8g", 0, 0.5, 0.1247]], "relaxed_in": "r²SCAN+rVV10", "starting_structure": "a guess, made by putting other elements into another crystal's structure, and relaxing or resizing it with learned potentials"}, "values": {"mean_charges_e": {"Tl": 0.75, "Ac": 2.29, "Ti": 2.3, "O": -1.3}, "charges_of_unlike_sites_e": {"O1": -1.34, "O2": -1.37, "O3": -1.13, "O4": -1.32}, "mean_basin_volumes_Å3": {"Tl": 26.4, "Ac": 19.3, "Ti": 6.9, "O": 12.5}}, "ground_state": {"method": "r²SCAN+rVV10", "program": "our DFT code", "energy_above_hull_meV_per_atom": 0, "magnetic_order": "none"}, "run_times": {"this_property": ["Our DFT code, r²SCAN+rVV10 single point with Bader charges (17 atoms, 200 k-points): 50 s on 4 vCPUs (Intel Xeon)."]}}